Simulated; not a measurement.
{"series": "Adsorption of WF6 on bare oxides", "what_changes": "the oxide", "about": "These values are gathered from the members' own records, and the series may have further members that aren't given here. A pair of members is compared in the methods that have both. The methods disagree on it if two put it in opposite orders, each by more than any stated margin, and it's otherwise too close to tell if one is within that margin. Signs are counted likewise. A percentage is null where the mean size is within the margin. Agreement between methods doesn't show that they're right.", "quantities": [{"quantity": "adsorption energy, in eV", "methods_and_checks": ["Plane-wave PAW DFT, with one adsorbate in a periodic slab's cell. A learned potential proposed the poses, r²SCAN+rVV10 relaxed the best, and the other functionals took its lowest structure, which they relaxed again on metals and left as it was elsewhere, so another form may be lower in them. Each value is for the lowest structure found in which the adsorbate stays whole, counted from the clean slab and the free adsorbate, and is negative for binding. A member that reacted in every start, or in effect in its lowest structure, is missing. Reactions weren't searched for and no barrier was calculated, so a member with no remark on a lower product may be only metastable too. Members can also differ in their cell, as each one's coverage shows, and unlike surfaces in their slab's thickness and in how fully they're ended."], "members": [{"member": "bare MgO(100)", "note": "0.7 per nm²; W bonded to the surface's O at 1.94 Å, with 1 Mg–O bond of the slab opened; its class is unchecked against measurements", "r²SCAN+rVV10": -2.3, "rev-vdW-DF2": -1.77, "RPBE-D3": -1.49, "HSE06-D3": -2.36, "ωB97M-V": -2.2}, {"member": "bare α-Al₂O₃(0001)", "note": "0.7 per nm²; W bonded to the surface's O at 1.86 Å, with 1 W–F bond much stretched, with 1 Al–O bond of the slab opened; the search also met a lower product of a reaction, at -3.83 eV in r²SCAN+rVV10; its class is unchecked against measurements; its own record has a doubt", "r²SCAN+rVV10": -2.2, "rev-vdW-DF2": -1.85, "RPBE-D3": -1.67, "HSE06-D3": -2.06, "ωB97M-V": -2.13}, {"member": "bare α-quartz SiO₂(0001), closed by siloxane bridges", "note": "0.7 per nm²; no bond to the surface; its class is unchecked against measurements", "r²SCAN+rVV10": -0.29, "rev-vdW-DF2": -0.21, "RPBE-D3": -0.28, "HSE06-D3": -0.35, "ωB97M-V": -0.28}, {"member": "bare Cu₂O(111)", "note": "0.8 per nm²; W bonded to the surface's O at 1.92 Å; counted from another form of the clean slab, 0.11 eV below its first in r²SCAN+rVV10; its class is unchecked against measurements", "r²SCAN+rVV10": -1.4, "rev-vdW-DF2": -0.87, "RPBE-D3": -0.74, "HSE06-D3": -1.38, "ωB97M-V": -1.4}, {"member": "bare wurtzite ZnO(10-10)", "note": "0.7 per nm²; W bonded to the surface's O at 1.83 Å, with 1 Zn–O bond of the slab opened; its class is unchecked against measurements", "r²SCAN+rVV10": -2.15, "rev-vdW-DF2": -1.55, "RPBE-D3": -1.39, "HSE06-D3": -2.07, "ωB97M-V": -2.26}, {"member": "bare β-Ga₂O₃(010)", "note": "0.7 per nm²; W bonded to the surface's O at 1.77 Å, with 2 Ga–O bonds of the slab opened; counted from a metastable form of the clean slab; the search also met a lower product of a reaction, at -3.55 eV in r²SCAN+rVV10; its class is unchecked against measurements", "r²SCAN+rVV10": -2.76, "rev-vdW-DF2": -1.97, "RPBE-D3": -1.5, "HSE06-D3": -2.6, "ωB97M-V": -2.74}, {"member": "bare bixbyite Y₂O₃(111)", "note": "0.5 per nm²; W bonded to the surface's O at 1.84 Å; its class is unchecked against measurements", "r²SCAN+rVV10": -3.22, "rev-vdW-DF2": -2.74, "RPBE-D3": -2.38, "HSE06-D3": -3.25, "ωB97M-V": -3.26}, {"member": "bare monoclinic ZrO₂(-111)", "note": "0.8 per nm²; W bonded to the surface's O at 1.86 Å; the search also met a lower product of a reaction, at -2.79 eV in r²SCAN+rVV10; its class is unchecked against measurements", "r²SCAN+rVV10": -2.63, "rev-vdW-DF2": -2.03, "RPBE-D3": -1.51, "HSE06-D3": -2.67, "ωB97M-V": -2.69}, {"member": "bare α-MoO₃(010)", "note": "0.8 per nm²; no bond to the surface; its class is unchecked against measurements", "r²SCAN+rVV10": -0.4, "rev-vdW-DF2": -0.22, "RPBE-D3": -0.29, "HSE06-D3": -0.37, "ωB97M-V": -0.38}, {"member": "bare bixbyite In₂O₃(111)", "note": "0.6 per nm²; W bonded to the surface's O at 1.86 Å; the search also met a lower product of a reaction, at -3.32 eV in r²SCAN+rVV10; its class is unchecked against measurements", "r²SCAN+rVV10": -2.04, "rev-vdW-DF2": -1.34, "RPBE-D3": -0.97, "HSE06-D3": -2.01, "ωB97M-V": -2.13}, {"member": "bare rutile SnO₂(110)", "note": "0.8 per nm²; W bonded to the surface's O at 1.98 Å, with 1 W–F bond much stretched; its class is unchecked against measurements; its own record has a doubt", "r²SCAN+rVV10": -1.67, "rev-vdW-DF2": -1.08, "RPBE-D3": -0.78, "HSE06-D3": -1.55, "ωB97M-V": -1.71}, {"member": "bare hexagonal La₂O₃(0001)", "note": "0.8 per nm²; W bonded to the surface's O at 1.77 Å, with 1 La–O bond of the slab opened; its class is unchecked against measurements", "r²SCAN+rVV10": -2.81, "rev-vdW-DF2": -2.25, "RPBE-D3": -1.76, "HSE06-D3": -2.89, "ωB97M-V": -2.86}, {"member": "bare monoclinic HfO₂(-111)", "note": "0.8 per nm²; W bonded to the surface's O at 1.83 Å; the search also met a lower product of a reaction, at -3.06 eV in r²SCAN+rVV10; its class is unchecked against measurements", "r²SCAN+rVV10": -2.7, "rev-vdW-DF2": -2.11, "RPBE-D3": -1.71, "HSE06-D3": -2.67, "ωB97M-V": -2.78}, {"member": "bare monoclinic WO₃(001)", "note": "0.9 per nm²; F bonded to the surface's W at 2.43 Å; its class is unchecked against measurements", "r²SCAN+rVV10": -0.69, "rev-vdW-DF2": -0.45, "RPBE-D3": -0.49, "HSE06-D3": -0.67, "ωB97M-V": -0.64}], "agreement": {"margin": 0.05, "all methods": {"on_each_member's_sign": {"agree": 14, "disagree": 0}, "on_each_pair's_order": {"agree": 75, "disagree": 7, "too_close_to_tell": 9}}, "rev-vdW-DF2 against r²SCAN+rVV10": {"on_each_member's_sign": {"agree": 14, "disagree": 0}, "on_each_pair's_order": {"agree": 85, "disagree": 3, "too_close_to_tell": 3}, "mean_difference": 0.487, "mean_absolute_difference_as_percent_of_the_mean_size": 25.0, "mean_absolute_difference_in_changes_between_members_as_percent_of_their_mean_size": 21.1}, "RPBE-D3 against r²SCAN+rVV10": {"on_each_member's_sign": {"agree": 14, "disagree": 0}, "on_each_pair's_order": {"agree": 78, "disagree": 4, "too_close_to_tell": 9}, "mean_difference": 0.736, "mean_absolute_difference_as_percent_of_the_mean_size": 37.8, "mean_absolute_difference_in_changes_between_members_as_percent_of_their_mean_size": 41.8}, "HSE06-D3 against r²SCAN+rVV10": {"on_each_member's_sign": {"agree": 14, "disagree": 0}, "on_each_pair's_order": {"agree": 84, "disagree": 2, "too_close_to_tell": 5}, "mean_difference": 0.0257, "mean_absolute_difference_as_percent_of_the_mean_size": 3.3, "mean_absolute_difference_in_changes_between_members_as_percent_of_their_mean_size": 8.3}, "ωB97M-V against r²SCAN+rVV10": {"on_each_member's_sign": {"agree": 14, "disagree": 0}, "on_each_pair's_order": {"agree": 85, "disagree": 1, "too_close_to_tell": 5}, "mean_difference": -0.0143, "mean_absolute_difference_as_percent_of_the_mean_size": 2.7, "mean_absolute_difference_in_changes_between_members_as_percent_of_their_mean_size": 6.9}}}]}